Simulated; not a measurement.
{"reaction": "IrCl(CO)2 + HI → IrHClI(CO)2", "what": "Oxidative addition in the gas: the metal inserts into the I–H bond of HI.", "about": "One reaction of two uncharged molecules in the gas. The first is a precursor for atomic layer or chemical vapour deposition, a fragment of one or the product of its earlier exchanges, and the other a co-reactant, etchant, by-product or radical that it may meet. Such reactions run where doses overlap, and are only analogues of those on a surface. The reaction was listed by rule, so the same pair may react faster in another way, and its molecules may never have been made. Each is taken as a monomer, though some, such as BH3 and many of Al's, dimerise. Formulas show which atoms are joined, and no multiple bonds.", "method": {"program": "PySCF 2.15.1, in Gaussian basis sets with density fitting. Elements beyond Kr have scalar-relativistic core potentials, and lighter ones no relativity.", "search": "The learned potential OrbMol-v2 searched each molecule's shapes, conformers and spins. It sought the path from random guesses with the bonds half made, and by drawing the free molecules together, and followed each saddle down on both sides. Isomers of one complex are taken to interconvert freely.", "structures": "The lowest few forms of each molecule and the lowest path's saddles were relaxed in ωB97X-D3(BJ), in def2-TZVP with def2-SVP on C and H. So were that path's intermediates, and the reactants' complex and the deepest one where the potential binds them by over 34 kJ/mol, in one whole spin. That functional also gave the harmonic vibrations (by finite differences), the dipoles, the Mayer bond orders and the Hirshfeld charges, whose free atoms are spherical, spin-restricted Hartree–Fock ones.", "energies": "Single points on those structures in def2-TZVPD, with no counterpoise correction. ωB97M-V is the main method, and each molecule has the spin that is lowest in it. Open shells are unrestricted, and so is a singlet saddle, pair's complex or molecule with a partly filled d shell, where ωB97X-D3(BJ) finds that lower. Those states were tested for stability only in that functional, from which the others start. The d⁰ molecules of Cr, Ru and Os were tested too, unless a doubt says otherwise, but are taken as open shells only where all four functionals prefer that by 8 kJ/mol or more, since exact exchange favours it. Other singlet molecules are restricted and untested. r²SCAN has no exact exchange, and usually puts barriers too low. Spin–orbit coupling is left out, but for the levels of free O, OH and halogen atoms, which are from separate first-order PBE0 runs in our DFT code.", "CCSD(T)": "On restricted Hartree–Fock orbitals with a frozen core, in def2-TZVPP, plus MP2's change on going to def2-QZVPP. It isn't extrapolated to a complete basis. Transition metals' outer s and p shells, and the d shells of Ga to Br and In to I, are correlated in these valence bases with no counterpoise correction, which overbinds their saddles and complexes (by up to 26 kJ/mol, or 39%, in a few tests in MP2).", "thermal_terms": "Ideal gases at 1 bar, of rigid rotors with unscaled harmonic vibrations, each in one conformer. The entropy of modes under about 100 cm⁻¹ is damped by Grimme's formula. All the methods share these terms.", "rates": "Transition-state theory from the free reactants over each saddle, with Eckart's tunnelling. That is in series with their meeting, as hard spheres 5 Å across, and with the products' parting, by detailed balance with such a meeting (or for a single product, with its falling apart at kT/h). They're forward rates, in the limit of high pressure, with any complex in a steady state. An error of 10 kJ/mol changes one eightfold at 300 °C. The shared entropies' error can be tenfold too, and isn't in the spread."}, "known_errors": ["Against measurements on small molecules, ωB97M-V missed three of our five marks. Its reaction enthalpies are off by 7 kJ/mol on average (8%) in 27 cases with no transition metal, which passed, and by 20 (24%) in 14 with one, which missed. Its 16 rates of abstraction are off threefold on average, which passed. Its 12 other rates are off twentyfold, and their changes between like cases by 106%, which missed. The worst are its only two of transition metals: Ti(NMe2)4 with NH3 is ten million times too slow, for no known reason, and Fe(CO)4 with H2, which changes spin, 20,000 times too fast. Its 20 activation energies are off by 7 kJ/mol (42%), which missed. In that order CCSD(T), which lacks that Ti case, is off by 6%, 16%, elevenfold, eightfold and 21%. Four more cases have no calculated rate. Nearly all the rates are of silanes and germanes, and none is of Mo, W, Ru, Rh or Ir, nor of an exchange between centres, a silylation, an addition to an oxo or a transfer of O.", "In 47 random cases with a rate, most of them small, a separate search from other random starts gave one over ten times higher in 1 (2%), by 300,000 times, and over ten times lower in 2.", "DFT refines only the potential's lowest saddle for a stage, unless that fails. "], "molecules": {"IrCl(CO)2": {"spin": "singlet", "charges_e": ["Ir +0.11"], "dipole_D": 1.59, "symmetry_number": 2}, "HI": {"spin": "singlet", "reacting_bonds": ["I–H 1.61 Å, order 0.99"], "charges_e": ["I -0.06"], "dipole_D": 0.51, "symmetry_number": 1}, "IrHClI(CO)2": {"spin": "singlet", "reacting_bonds": ["Ir–I 2.60 Å, order 0.81", "Ir–H 1.53 Å, order 0.91"], "charges_e": ["Ir +0.17"], "dipole_D": 4.59, "symmetry_number": 1}}, "the_parted_bond_in_the_product": "I–H 3.14 Å, order 0.05", "reaction_enthalpy_at_298_K_kJ_mol": {"ωB97M-V": -128.0, "PW6B95-D3(BJ)": -119.6, "PBE0-D3(BJ)": -126.3, "r²SCAN-D4": -126.7, "CCSD(T)": -124.1, "range": "8.4 kJ/mol, 7% of their mean size", "signs": "agree"}, "of_which_zero_point_kJ_mol": 10.6, "reaction_entropy_at_298_K_J_mol_K": -144.0, "ωB97M-V_reaction_free_energy_at_1_bar_kJ_mol": {"100 °C": -74.0, "200 °C": -59.3, "300 °C": -44.7, "400 °C": -30.1}, "paths": [{"whole_spin": "singlet", "tries": 64, "path": "The lowest found. A lower one may exist.", "stages": [{"no_barrier": "On the potential the free reactants can fall together into the product with no barrier. ωB97X-D3(BJ) single points at 20 places on that approach, from +2 to -162 kJ/mol over those molecules in their lowest spins, show none over 4 kJ/mol, though one between two of them wouldn't show, and that functional and basis tend to bind more than ωB97M-V does."}], "lowest_complexes_found": [{"what": "the reactants' complex", "enthalpy_over_the_free_reactants_at_298_K_kJ_mol": {"ωB97M-V": -74.8, "PW6B95-D3(BJ)": -69.7, "PBE0-D3(BJ)": -72.3, "r²SCAN-D4": -63.2, "range": "11.6 kJ/mol, 17% of their mean size", "signs": "agree"}, "entropy_at_298_K_J_mol_K": -141.5, "parting": ["I–H 1.62 Å, order 0.93"], "forming": ["Ir–I 2.66 Å, order 0.48", "Ir–H 3.14 Å, order 0.00"], "charge_on_the_first_reactants_atoms_e": -0.3}]}], "rates": {"no_saddle": "The methods enter only by the reaction's free energy, so their agreement says nothing of the rate's error.", "°C": [100, 200, 300, 400], "log10_rate_constant_cm3_per_molecule_and_s": {"hard spheres": [-9.6, -9.6, -9.5, -9.5]}, "ωB97M-V_log10_chance_per_collision": [0.0, 0.0, 0.0, 0.0], "ωB97M-V_limited_at_300_°C_by": "the reactants' meeting, so this is only a ceiling, and the need to line up can make the real rate far lower"}, "doubts": ["A single product has to lose its energy in collisions, so at a reactor's low pressure the rate can be far lower, or the product may fall apart in another way."], "run_times": ["search over shapes, conformers and spins, with the learned potential OrbMol-v2, 3 runs (2 to 8 atoms): 7 to 31 s each on 4 vCPUs (AMD EPYC, Intel Xeon).", "ωB97X-D3(BJ) relaxations and vibrations, and single points in four functionals, in PySCF, 2 runs (6 to 8 atoms): 1,696 to 4,144 s each on 16 vCPUs (AMD EPYC).", "ωB97X-D3(BJ) relaxations and vibrations, and single points in four functionals, in PySCF (2 atoms): 11 s on 4 vCPUs (AMD EPYC).", "search for a reaction's path, with the learned potential OrbMol-v2 (8 atoms): 125 s on 16 vCPUs (AMD EPYC).", "ωB97X-D3(BJ) single points along a path, in PySCF (8 atoms): 370 s on 8 vCPUs (AMD EPYC).", "ωB97X-D3(BJ) relaxation of a complex, its vibrations, and single points in four functionals, in PySCF (8 atoms): 667 s on 8 vCPUs (AMD EPYC).", "CCSD(T) in a triple-zeta basis, and MP2 in that and a quadruple-zeta one, in PySCF (6 atoms): 553 s on 8 vCPUs (AMD EPYC).", "CCSD(T) in a triple-zeta basis, and MP2 in that and a quadruple-zeta one, in PySCF (2 atoms): 5 s on 4 vCPUs (AMD EPYC).", "CCSD(T) in a triple-zeta basis, and MP2 in that and a quadruple-zeta one, in PySCF (8 atoms): 1,155 s on 16 vCPUs (AMD EPYC)."]}